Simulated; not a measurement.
{"formula": "La6TiGe2S14", "space_group": "P3", "property": "surface energy and band edges", "of": {"face": "(1 0 -1 1)", "terminations": ["S, with 2 S at 0.37 Å beneath it as cut", "La, with GeS at 0.56 Å beneath it as cut"]}, "method": {"name": "r²SCAN on a slab", "program": "dft"}, "notes": ["The cut breaks 11.7 La–S (2.86 to 3.27 Å) and 1.8 Ge–S (2.18 Å) bonds per nm², for the two new faces together.", "The slab's two sides differ, so its energy and stress are their means, and any pair of numbers is in the order of the terminations.", "The slab is bare and stoichiometric. A learned potential (PET-OMat) chose its cut.", "The remaining notes are on the crystal's structure and ground state.", "r²SCAN can choose the wrong magnetic order, or give one to a crystal that really has none."], "caution": "Some of these results are doubtful; see the notes after them.", "values": {"mean_surface_energy_J_per_m2": null, "ionisation_energy_eV": null, "electron_affinity_eV": null}, "structure": {"cell": {"a": 10.375, "c": 5.858}, "sites": [["La", "3d", 0.1257, 0.3569, 0], ["La", "3d", 0.3558, 0.2299, 0.5042], ["Ti", "1a", 0, 0, 0.2345], ["Ge", "1b", "1/3", "2/3", 0.5814], ["Ge", "1c", "2/3", "1/3", 0.0895], ["S", "1b", "1/3", "2/3", 0.2095], ["S", "1c", "2/3", "1/3", 0.7173], ["S", "3d", 0.0865, 0.2417, 0.4707], ["S", "3d", 0.1083, 0.5877, 0.7297], ["S", "3d", 0.2417, 0.158, 0.001], ["S", "3d", 0.522, 0.1081, 0.2365]], "relaxed_in": "r²SCAN", "starting_structure": "a guess, made by putting other elements into another crystal's structure, and relaxing or resizing it with learned potentials", "slab": {"atoms": 230, "thickness_A": 24.5, "surface_cell": {"a": 10.37, "b": 21.45, "gamma": 90.0}}}, "ground_state": {"method": "r²SCAN", "program": "dft", "energy_above_hull_meV_per_atom": 0, "magnetic_order": "antiferromagnetic"}, "notes_on_the_results": {"notes": ["Those differ slightly, which adds to the error of any difference between the runs, and can by itself fail a check.", "As cut, the slab has an electric field inside, from a polar cut or from charge that passes between its sides, and it wasn't relaxed. Another termination of this face needn't have one. Such a field tilts a slab's levels, and makes its energy depend on its thickness. So its figures are unreliable, and none is given as a value.", "The remaining notes are on the crystal's structure and ground state.", "Without a U, the gap in r²SCAN of a compound with moments on an open d shell can be several times too narrow."], "on_the_method": {"known_error": "None applies, since it gives no value."}}, "run_times": {"this_property": ["The learned potential PET-OMat, first guess at the structure, which DFT may not use (46 atoms): 14 s on 4 vCPUs (AMD EPYC).", "The learned potential PET-OMat, screening and relaxations of candidate slabs, 5 runs: from 10 s (at most 96 atoms) to 7.9 min (at most 200 atoms, 7 faces) on 16 vCPUs (AMD EPYC), summing to 15 min.", "r²SCAN single point, 3 runs (spin-polarised, cell with vacuum): from 70 s (46 atoms, 4 k-points) to 15 min (92 atoms, 9 k-points) on 16 vCPUs (AMD EPYC), summing to 22 min.", "r²SCAN single point, 2 runs (92 atoms, 36 k-points, spin-polarised, cell with vacuum): 25 to 27 min each on 32 vCPUs (AMD EPYC).", "r²SCAN single point, 11 runs (spin-polarised): from 30 s (46 atoms, 3×3×3 k-mesh) to 7.7 min (138 atoms, 9 k-points, cell with vacuum) on 16 vCPUs (AMD EPYC), summing to 29 min.", "r²SCAN single point, 14 runs (spin-polarised): from 3.0 min (46 atoms, 240 k-points) to 84 min (230 atoms, 18 k-points, cell with vacuum) on 32 vCPUs, summing to 8.6 h.", "r²SCAN relaxation in a fixed cell, 4 runs (spin-polarised, cell with vacuum): from 12 min (46 atoms, 16 k-points, 5 steps) to 84 min (92 atoms, 16 k-points, 8 steps) on 16 vCPUs (AMD EPYC), summing to 2.1 h.", "r²SCAN relaxation in a fixed cell (184 atoms, 6 k-points, spin-polarised, cell with vacuum, 9 steps): 8.1 h on 32 vCPUs (AMD EPYC).", "HSE06 single point with band energies (46 atoms, 9 k-points, bands at 2 k-points, spin-polarised): 2.5 min on 32 vCPUs (AMD EPYC).", "r²SCAN single point with band energies, 3 runs (spin-polarised): from 14 s (46 atoms, 9 k-points, bands at 1 k-point) to 15 min (138 atoms, 9 k-points, bands at 14 k-points, cell with vacuum) on 16 vCPUs (AMD EPYC), summing to 16 min.", "r²SCAN single point with band energies, 2 runs (spin-polarised, cell with vacuum): 68 min (230 atoms, 18 k-points, bands at 10 k-points) and 86 min (184 atoms, 24 k-points, bands at 14 k-points) on 32 vCPUs (Intel Xeon).", "HSE06 single point, 3 runs (4 k-points, spin-polarised, cell with vacuum): from 7.9 min (46 atoms) to 32 min (92 atoms) on 16 vCPUs (AMD EPYC), summing to 57 min.", "r²SCAN relaxation in a fixed cell, 3 runs (92 atoms, 6 k-points, spin-polarised, cell with vacuum): from 2.1 min (5 steps) to 10 min (8 steps) on 16 vCPUs (AMD EPYC), summing to 22 min.", "r²SCAN relaxation in a fixed cell, 6 runs (spin-polarised, cell with vacuum): from 5.8 min (138 atoms, 6 k-points, 5 steps) to 2.0 h (230 atoms, 8 k-points, 16 steps) on 32 vCPUs, summing to 4.0 h.", "Together these used 851 vCPU-hours.", "These runs were for 6 cuts of its faces together."]}}